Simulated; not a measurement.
{"material": "C2/m CuAl(11-2) on I-42d AgInS₂(101)", "family": "metals on semiconductors and insulators", "design": {"substrate": "AgInS2", "film": "CuAl", "fit": 1}, "method": "One abrupt interface between two stoichiometric slabs in vacuum, at 0 K, with the film strained to the substrate. Indices are on the axes of each space group's standard setting. Each crystal was relaxed beforehand in r²SCAN+rVV10 in VASP. The learned potential PET-MAD ranked its faces and endings, and with D3 chose the arrangement, and but for magnetic metals and some other magnets set the film's thinning and inner displacements and each slab's far face, which DFT holds as they are. r²SCAN+rVV10 in our DFT code (PAW, 480 eV, dipole correction) relaxed up to 6 Å on each side of the interface, and the same atoms of each slab alone, for up to three pairs of endings. The values are those of the pair with the highest work of separation less the cost of its two cuts, which is the potential's less what the bare slabs gain in DFT. Band edges are those of the unstrained bulk crystals in HSE06, plus any spin–orbit shift from r²SCAN in VASP, lined up by the atoms' potentials in each slab's middle, and followed to the interface along any field there.", "check_against_measurements": {"summary": "The barriers were compared with published measurements on 249 pairs, whatever face was measured and with a pair's two barriers related by its measured gap, and were 0.45 eV off for electrons and 0.53 for holes (root mean square), with the largest misses on wide gaps. Their differences between two substrates under one metal beat predicting none, though for electrons only narrowly without the gaps of over 5 eV, but those between two metals on one substrate didn't: they were 0.44 eV off against 0.38, though 70% of those measured at 0.2 eV or more had the right sign. The works were compared with those of 62 pairs, mostly from liquid drops on ceramics or glass and then raised by 28% (the median by which the solid metals' calculated surface energies exceed their liquids' measured surface tensions), and were 0.76 J/m² too high on average, most of all on nitrides, SiC and diamond, and their differences were worse than predicting none (1.04 against 0.54 J/m²). The dipole is unchecked. Where two metals' barriers were calculated to differ by 0.65 eV or more, the measured difference was typically a third of that, so a ranking of metals is the calculation's, and may not hold in real contacts. The 25 electron barriers that were calculated at 0.6 eV or less, with 1.5 eV or more for holes, were 0.5 eV too low on average. About a fifth of the library was added after this comparison: most of its magnets, ordered alloys and semimetals, every crystal of over 24 atoms, and those with Pr, Nd or a noble gas. Eleven electron barriers with those metals, seven of them Cr's, were then 0.77 eV off, or 0.43 without Cr on BN, which was 2.2 eV too low. Three more were stopped unfinished.", "properties": {"electron barrier": {"bar": "missed, with an error in a change of substrate of 0.63 eV, against a bar of 0.40 and 1.31 for predicting no change", "least_change_taken_as_resolved": "0.65 eV"}, "hole barrier": {"bar": "missed, with an error in a change of substrate of 0.80 eV, against a bar of 0.40 and 1.71 for predicting no change", "least_change_taken_as_resolved": "0.8 eV"}}, "failed": {"a barrier's change between two metals on one substrate": "an error of 0.44 eV, against a bar of 0.40 and 0.38 for predicting no change", "work of separation": "an error in a change of 1.04 J/m², against a bar of 0.45 and 0.54 for predicting no change"}}, "known_limit": "Against measurements of liquid metals on crystals with a gap, this method's works of separation did worse than predicting no change. They are those of ideal, clean faces, and can be many times the measured ones, above all on diamond, SiC and nitrides. Our DFT code often warns that a k-mesh, which is shifted off Γ, lacks the crystal's symmetry. For 107 bulk crystals with that warning, the HSE06 gaps were within 0.1 eV of VASP's. Its effect on the slabs is untested.", "warnings": ["Nothing tests how far the two crystals would react in time, or whether this interface could be grown. Other faces, endings or oxygen contents can give very different values."], "caution": "Some of these results are doubtful; see the notes after them.", "substrate": {"formula": "AgInS2", "space_group": "I-42d", "lattice_lengths_A": [5.877, 5.877, 11.228], "face": "(101)", "cells_in_the_ending": 1, "outer_planes_before_relaxing": "Ag, S at 0.7 Å, Ag at 1.3 Å, S at 2.0 Å", "on_the_relaxed_bare_face": "each element's outermost atom lies at a depth of 0.0 Å for S, 0.6 Å for Ag and 2.1 Å for In", "hse06_gap_eV": 1.45, "r2scan_rvv10_gap_without_spin_orbit_coupling_eV": 0.78, "spin_orbit_coupling_included": true, "bare_ionisation_energy_eV": 6.26, "bare_electron_affinity_eV": 4.8}, "film": {"formula": "CuAl", "space_group": "C2/m", "lattice_lengths_A": [11.932, 4.062, 6.834], "face": "(11-2)", "cells_in_the_ending": 1, "outer_planes_before_relaxing": "CuAl, CuAl₂ at 0.6 Å, CuAl at 0.9 Å, CuAl at 1.4 Å", "on_the_relaxed_bare_face": "each element's outermost atom lies at a depth of 0.0 Å for Cu and 0.2 Å for Al", "note": "The lattice lengths are the unstrained crystal's, and the bare levels the strained film's.", "bare_work_function_eV": 4.41}, "fit": "2 cells of CuAl(11-2) on 3 of AgInS₂(101), with [021] along [1-3-1], in 111.7 Å² and 220 atoms; the film is strained by +3.3% and +0.5% in the plane and −1.3% along its normal", "values": {"electron_barrier_eV": 0.12, "hole_barrier_eV": 1.33, "work_of_separation_J_per_m2": 1.39, "shortest_distance_across_A": 2.29, "interface_dipole_eV": -0.52}, "standard_errors": {"electron_barrier_eV": 0.2, "hole_barrier_eV": 0.2, "interface_dipole_eV": 0.2}, "definitions": {"electron_barrier_eV": "The substrate's conduction edge less the Fermi level.", "hole_barrier_eV": "The Fermi level less the substrate's valence edge.", "work_of_separation_J_per_m2": "The energy to part the interface into two relaxed slabs, with the film still strained.", "shortest_distance_across_A": "The shortest distance between an atom of the substrate and one of the film.", "interface_dipole_eV": "How far joining raises the film's levels against the substrate's, from where a common vacuum level puts them.", "standard_errors": "Rough allowances for tied endings, a field in a slab, charge in r²SCAN's bands or a semimetal's gap on the k-mesh. They aren't statistical, and leave out the method's own error."}, "search": ["the learned potential PET-MAD, with D3's dispersion, relaxed 120 placings of 6 pairs of endings, and has a work of separation of 1.50 J/m² for this one", "AgInS₂ ends, before relaxing and in one cell of its face, in Ag, S at 0.7 Å, Ag at 1.3 Å, S at 2.0 Å", "CuAl ends, before relaxing and in one cell of its face, in CuAl, CuAl₂ at 0.6 Å, CuAl at 0.9 Å, CuAl at 1.4 Å"], "other_endings": ["in the same DFT with AgInS₂ ending in S, In at 0.6 Å, S at 1.2 Å, In at 1.9 Å and CuAl ending in Cu, CuAl at 0.6 Å, CuAl₂ at 1.1 Å, CuAl at 1.5 Å, which ranks 0.11 J/m² behind: electron barrier −0.04 eV, hole barrier 1.49 eV, dipole −0.45 eV and work of separation 1.29 J/m², with a bare ionisation energy of 6.42 eV for AgInS₂, a bare work function of 4.48 eV for CuAl and Cu–S nearest across (its joined cell's furthest atom, of In, moved 1.26 Å; less sure, for charge in r²SCAN's own bands, a negative barrier, a rearranged joined cell and the start of a reaction or of mixing)", "in the same DFT with CuAl ending in Cu, CuAl at 0.6 Å, CuAl₂ at 1.1 Å, CuAl at 1.5 Å, which ranks 0.11 J/m² behind: electron barrier 0.00 eV, hole barrier 1.45 eV, dipole −0.33 eV and work of separation 1.29 J/m², with a bare work function of 4.48 eV for CuAl and Cu–S nearest across (its joined cell's furthest atom, of Ag, moved 2.06 Å; less sure, for charge in r²SCAN's own bands, a rearranged joined cell and the start of a reaction or of mixing)"], "bonding": "shortest distance across 2.29 Å (Al–S, the film's atom first); contacts within 1.17 times their covalent radii and 0.7 Å of both atoms' shortest: Al–S 2.7 per nm² at 2.29–2.51 Å, Cu–S 2.7 per nm² at 2.30–2.60 Å, Al–Ag 11.6 per nm² at 2.56–3.08 Å, Cu–Ag 10.7 per nm² at 2.57–3.21 Å", "structure": {"cell_A": [[8.815, 6.336, 0.0], [-8.815, 6.336, 0.0], [0.0, 0.0, 50.4]], "symbols": "S In S In S Ag S Ag S In S In S Ag S Ag S In S In S Ag S Ag S In S In S Ag S Ag S In S In S Ag S Ag S In S In S Ag S Ag S In S In S Ag S Ag S In S In S Ag S Ag S In S In S Ag S Ag S In S In S Ag S Ag S In S In S Ag S Ag S In S In S Ag S Ag S In S In S Ag S Ag S In S In S Ag S Ag S In S In S Ag S Ag Cu Cu Al Al Cu Al Cu Al Al Cu Cu Cu Al Al Cu Al Cu Al Al Cu Cu Cu Al Al Cu Al Cu Al Al Cu Cu Cu Al Al Cu Al Cu Al Al Cu Cu Cu Al Al Cu Al Cu Al Al Cu Cu Cu Al Al Cu Al Cu Al Al Cu Cu Cu Al Al Cu Al Cu Al Al Cu Cu Cu Al Al Cu Al Cu Al Al Cu Cu Cu Al Al Cu Al Cu Al Al Cu Cu Cu Al Al Cu Al Cu Al Al Cu", "substrate_atoms": 120, "positions_from_the_learned_potential_A": [[-4.53, 4.84, 6.59], [0.38, 6.65, 7.79], [1.47, 8.78, 7.5], [0.01, 10.57, 8.31], [-7.5, 6.24, 9.1], [2.74, 8.29, 9.61], [-4.31, 3.68, 10.33], [-5.86, 5.59, 10.94], [1.47, 7.57, 11.7], [-0.0, 9.47, 12.29], [1.41, 11.4, 12.95], [2.94, 6.98, 13.6], [-1.47, 8.88, 14.19], [-5.88, 4.5, 14.9], [1.53, 6.42, 15.55], [-0.0, 8.35, 16.2], [1.47, 10.3, 16.9], [-0.0, 12.2, 17.5], [-1.53, 7.78, 18.15], [2.94, 9.71, 18.8], [-4.41, 5.27, 19.4], [-0.0, 7.22, 20.1], [1.53, 9.15, 20.76], [-0.0, 11.07, 21.41], [-1.47, 6.69, 22.11], [2.94, 8.59, 22.71], [-4.47, 4.17, 23.36], [-5.88, 6.1, 24.01], [1.47, 8.0, 24.61], [-0.0, 9.95, 25.31], [-7.29, 5.54, 25.96], [2.74, 7.29, 26.71], [-1.57, 9.3, 27.15], [-5.9, 4.81, 27.87], [1.32, 6.73, 28.73], [-0.05, 8.76, 29.01], [1.53, 10.5, 29.81], [-3.25, 6.24, 30.83], [-1.82, 9.06, 30.74], [-4.85, 4.06, 31.76], [-1.6, 11.18, 6.59], [-5.5, 6.65, 7.79], [-4.4, 8.78, 7.5], [2.95, 4.23, 8.31], [4.25, 6.24, 9.1], [-3.14, 8.29, 9.61], [-1.38, 10.02, 10.33], [5.9, 5.59, 10.94], [-4.41, 7.57, 11.7], [2.94, 3.13, 12.29], [4.35, 5.06, 12.95], [-2.94, 6.98, 13.6], [1.47, 2.54, 14.19], [5.88, 4.5, 14.9], [-4.35, 6.42, 15.55], [-5.88, 8.35, 16.2], [4.41, 3.96, 16.9], [2.94, 5.86, 17.5], [1.41, 1.45, 18.15], [-2.94, 9.71, 18.8], [-1.47, 11.61, 19.4], [-5.88, 7.22, 20.1], [-4.35, 9.15, 20.76], [2.94, 4.74, 21.41], [-7.35, 6.69, 22.11], [-2.94, 8.59, 22.71], [-1.53, 10.51, 23.36], [5.88, 6.1, 24.01], [-4.41, 8.0, 24.61], [2.94, 3.61, 25.31], [4.47, 5.54, 25.96], [-3.11, 7.3, 26.66], [1.26, 2.85, 27.12], [5.83, 4.84, 27.92], [-4.52, 6.73, 28.66], [2.71, 2.26, 29.02], [3.88, 4.41, 29.41], [-0.38, 11.54, 31.22], [1.33, 1.88, 31.07], [4.31, 4.1, 31.82], [1.34, 4.84, 6.59], [6.25, 6.65, 7.79], [-1.46, 2.44, 7.5], [-2.93, 4.23, 8.31], [-1.63, 6.24, 9.1], [-0.2, 1.95, 9.61], [1.56, 3.68, 10.33], [0.02, 5.59, 10.94], [-1.47, 1.24, 11.7], [-2.94, 3.13, 12.29], [-1.53, 5.06, 12.95], [-0.0, 0.65, 13.6], [4.41, 8.88, 14.19], [-0.0, 4.5, 14.9], [7.41, 6.42, 15.55], [5.88, 8.35, 16.2], [-1.47, 3.96, 16.9], [-2.94, 5.86, 17.5], [4.35, 7.78, 18.15], [-0.0, 3.37, 18.8], [1.47, 5.27, 19.4], [5.88, 7.22, 20.1], [-1.41, 2.81, 20.76], [-2.94, 4.74, 21.41], [4.41, 6.69, 22.11], [-0.0, 2.25, 22.71], [1.41, 4.17, 23.36], [-0.0, 6.1, 24.01], [-1.47, 1.66, 24.61], [-2.94, 3.61, 25.31], [-1.41, 5.54, 25.96], [-0.36, 0.82, 26.74], [4.38, 9.24, 27.2], [-0.02, 4.84, 27.85], [7.31, 6.58, 28.92], [-2.88, 2.31, 29.03], [-1.64, 4.37, 29.7], [2.4, 6.14, 31.05], [4.21, 8.08, 30.76], [0.11, 4.56, 31.52], [-2.03, 3.9, 43.81], [5.28, 5.81, 43.58], [-6.02, 5.2, 43.29], [7.81, 6.04, 43.49], [-7.54, 7.1, 43.2], [-5.02, 7.65, 43.23], [6.27, 8.0, 42.91], [-0.16, 2.73, 42.95], [-3.99, 3.74, 42.42], [2.28, 2.95, 42.38], [0.76, 11.3, 41.92], [-0.56, 0.74, 41.26], [5.68, 6.34, 41.16], [-6.82, 7.04, 40.88], [4.2, 8.41, 40.75], [-2.0, 2.58, 40.67], [0.53, 2.94, 40.45], [2.74, 10.65, 40.37], [-0.9, 11.42, 39.96], [5.3, 4.26, 39.89], [-4.96, 6.34, 39.35], [2.45, 2.07, 38.83], [-0.15, 1.27, 38.78], [4.99, 8.38, 38.41], [-1.6, 3.42, 38.3], [0.97, 3.84, 38.14], [-5.27, 4.26, 37.98], [5.76, 5.63, 37.87], [-6.72, 6.42, 37.47], [-0.49, 11.94, 37.42], [6.88, 7.67, 36.92], [-3.39, 3.43, 36.4], [2.87, 2.57, 36.3], [-0.82, 3.34, 35.96], [1.4, 11.07, 35.82], [-4.86, 5.18, 35.64], [6.57, 5.62, 35.5], [-0.06, 0.63, 35.34], [5.1, 7.75, 35.08], [-6.32, 6.94, 34.85], [1.14, 2.68, 34.45], [-0.36, 11.05, 33.88], [-3.05, 3.96, 33.88], [2.13, 11.14, 33.39], [4.44, 6.08, 33.47], [6.89, 6.33, 33.02], [0.67, 0.54, 32.97], [-5.87, 8.33, 32.76], [-0.93, 2.51, 33.0], [5.49, 8.24, 32.64], [-2.03, 10.24, 43.81], [-3.54, 5.81, 43.58], [2.8, 5.2, 43.29], [-1.01, 6.04, 43.49], [1.27, 7.1, 43.2], [3.8, 7.65, 43.23], [-2.55, 8.0, 42.91], [-0.16, 9.07, 42.95], [4.82, 3.74, 42.42], [2.28, 9.28, 42.38], [0.76, 4.97, 41.92], [-0.56, 7.08, 41.26], [-3.13, 6.34, 41.16], [2.0, 7.04, 40.88], [-4.62, 8.41, 40.75], [-2.0, 8.91, 40.67], [0.53, 9.28, 40.45], [2.74, 4.31, 40.37], [-0.9, 5.08, 39.96], [-3.52, 4.26, 39.89], [3.86, 6.34, 39.35], [2.45, 8.41, 38.83], [-0.15, 7.61, 38.78], [-3.82, 8.38, 38.41], [-1.6, 9.76, 38.3], [0.97, 10.18, 38.14], [3.54, 4.26, 37.98], [-3.05, 5.63, 37.87], [2.09, 6.41, 37.51], [-0.5, 5.6, 37.44], [-1.91, 7.67, 36.91], [-3.38, 9.74, 36.38], [2.83, 8.94, 36.29], [-0.81, 9.7, 35.91], [1.42, 4.74, 35.85], [3.97, 5.16, 35.7], [-2.27, 5.6, 35.5], [-0.04, 6.98, 35.39], [-3.67, 7.71, 35.04], [2.49, 6.91, 34.98], [1.12, 9.01, 34.35], [-0.36, 4.71, 34.04], [-2.96, 10.24, 33.93], [2.2, 4.76, 33.39], [-4.43, 6.11, 33.27], [-1.82, 6.35, 33.09], [0.71, 6.83, 33.02], [2.9, 8.2, 32.88], [-0.8, 8.85, 32.78], [-3.3, 8.23, 32.57]], "relaxed_positions_A": [[-4.53, 4.84, 6.59], [0.38, 6.65, 7.79], [1.47, 8.78, 7.5], [0.01, 10.57, 8.31], [-7.5, 6.24, 9.1], [2.74, 8.29, 9.61], [-4.31, 3.68, 10.33], [-5.86, 5.59, 10.94], [1.47, 7.57, 11.7], [0.0, 9.47, 12.29], [1.41, 11.4, 12.95], [2.94, 6.98, 13.6], [-1.47, 8.88, 14.19], [-5.88, 4.5, 14.9], [1.53, 6.42, 15.55], [0.0, 8.35, 16.2], [1.47, 10.3, 16.9], [0.0, 12.2, 17.5], [-1.53, 7.78, 18.15], [2.94, 9.71, 18.8], [-4.41, 5.27, 19.4], [0.0, 7.22, 20.1], [1.53, 9.15, 20.76], [0.0, 11.07, 21.41], [-1.47, 6.69, 22.11], [2.94, 8.59, 22.71], [-4.47, 4.17, 23.36], [-5.88, 6.1, 24.01], [1.47, 8.0, 24.61], [0.0, 9.95, 25.31], [-7.29, 5.54, 25.96], [2.78, 7.31, 26.69], [-1.58, 9.32, 27.13], [-5.9, 4.82, 27.89], [1.33, 6.73, 28.68], [-0.05, 8.74, 28.98], [1.51, 10.49, 29.79], [-3.26, 6.24, 30.86], [-1.81, 9.1, 30.69], [-4.91, 4.08, 31.77], [-1.6, 11.18, 6.59], [-5.5, 6.65, 7.79], [-4.4, 8.78, 7.5], [2.95, 4.23, 8.31], [4.25, 6.24, 9.1], [-3.14, 8.29, 9.61], [-1.38, 10.02, 10.33], [5.9, 5.59, 10.94], [-4.41, 7.57, 11.7], [2.94, 3.13, 12.29], [4.35, 5.06, 12.95], [-2.94, 6.98, 13.6], [1.47, 2.54, 14.19], [5.88, 4.5, 14.9], [-4.35, 6.42, 15.55], [-5.88, 8.35, 16.2], [4.41, 3.96, 16.9], [2.94, 5.86, 17.5], [1.41, 1.45, 18.15], [-2.94, 9.71, 18.8], [-1.47, 11.61, 19.4], [-5.88, 7.22, 20.1], [-4.35, 9.15, 20.76], [2.94, 4.74, 21.41], [-7.35, 6.69, 22.11], [-2.94, 8.59, 22.71], [-1.53, 10.51, 23.36], [5.88, 6.1, 24.01], [-4.41, 8.0, 24.61], [2.94, 3.61, 25.31], [4.47, 5.54, 25.96], [-3.09, 7.32, 26.66], [1.28, 2.87, 27.11], [5.82, 4.84, 27.95], [-4.49, 6.73, 28.66], [2.72, 2.25, 29.02], [3.87, 4.41, 29.43], [-0.37, 11.56, 31.21], [1.32, 1.89, 31.04], [4.31, 4.09, 31.86], [1.34, 4.84, 6.59], [6.25, 6.65, 7.79], [-1.46, 2.44, 7.5], [-2.93, 4.23, 8.31], [-1.63, 6.24, 9.1], [-0.2, 1.95, 9.61], [1.56, 3.68, 10.33], [0.02, 5.59, 10.94], [-1.47, 1.24, 11.7], [-2.94, 3.13, 12.29], [-1.53, 5.06, 12.95], [0.0, 0.65, 13.6], [4.41, 8.88, 14.19], [0.0, 4.5, 14.9], [7.41, 6.42, 15.55], [5.88, 8.35, 16.2], [-1.47, 3.96, 16.9], [-2.94, 5.86, 17.5], [4.35, 7.78, 18.15], [0.0, 3.37, 18.8], [1.47, 5.27, 19.4], [5.88, 7.22, 20.1], [-1.41, 2.81, 20.76], [-2.94, 4.74, 21.41], [4.41, 6.69, 22.11], [0.0, 2.25, 22.71], [1.41, 4.17, 23.36], [0.0, 6.1, 24.01], [-1.47, 1.66, 24.61], [-2.94, 3.61, 25.31], [-1.41, 5.54, 25.96], [-0.31, 0.84, 26.74], [4.38, 9.27, 27.2], [-0.02, 4.83, 27.86], [7.31, 6.6, 28.88], [-2.89, 2.31, 29.04], [-1.64, 4.37, 29.69], [2.38, 6.16, 31.06], [4.2, 8.09, 30.77], [0.12, 4.55, 31.55], [-2.02, 3.93, 43.89], [5.29, 5.83, 43.66], [-6.0, 5.23, 43.37], [7.82, 6.06, 43.57], [-7.53, 7.13, 43.28], [-5.0, 7.68, 43.31], [6.28, 8.03, 42.99], [-0.15, 2.76, 43.03], [-3.98, 3.76, 42.49], [2.3, 2.97, 42.46], [0.77, 11.33, 41.99], [-0.54, 0.77, 41.34], [5.69, 6.36, 41.23], [-6.8, 7.07, 40.96], [4.21, 8.44, 40.82], [-1.99, 2.6, 40.75], [0.55, 2.97, 40.53], [2.76, 10.67, 40.45], [-0.88, 11.44, 40.04], [5.31, 4.29, 39.97], [-4.94, 6.37, 39.43], [2.46, 2.1, 38.91], [-0.14, 1.3, 38.86], [5.01, 8.41, 38.49], [-1.59, 3.45, 38.38], [0.98, 3.87, 38.22], [-5.26, 4.29, 38.06], [5.78, 5.66, 37.95], [-6.73, 6.44, 37.53], [-0.48, 11.97, 37.5], [6.89, 7.7, 36.98], [-3.39, 3.44, 36.46], [2.86, 2.6, 36.36], [-0.81, 3.35, 36.02], [1.4, 11.06, 35.87], [-4.87, 5.2, 35.7], [6.57, 5.64, 35.56], [-0.08, 0.6, 35.36], [5.09, 7.77, 35.11], [-6.33, 6.97, 34.91], [1.12, 2.68, 34.48], [-0.38, 11.02, 33.9], [-3.1, 3.96, 33.91], [2.12, 11.14, 33.45], [4.44, 6.07, 33.53], [6.9, 6.31, 33.01], [0.66, 0.54, 33.01], [-5.9, 8.33, 32.77], [-0.96, 2.5, 33.02], [5.48, 8.21, 32.68], [-2.02, 10.27, 43.89], [-3.52, 5.83, 43.66], [2.81, 5.23, 43.37], [-0.99, 6.06, 43.57], [1.29, 7.13, 43.28], [3.81, 7.68, 43.31], [-2.53, 8.03, 42.99], [-0.15, 9.1, 43.03], [4.84, 3.76, 42.49], [2.3, 9.31, 42.46], [0.77, 5.0, 41.99], [-0.54, 7.1, 41.34], [-3.12, 6.36, 41.23], [2.01, 7.07, 40.96], [-4.61, 8.44, 40.82], [-1.99, 8.94, 40.75], [0.55, 9.31, 40.53], [2.76, 4.34, 40.45], [-0.88, 5.11, 40.04], [-3.5, 4.29, 39.97], [3.87, 6.37, 39.43], [2.46, 8.44, 38.91], [-0.14, 7.64, 38.86], [-3.81, 8.41, 38.49], [-1.59, 9.78, 38.38], [0.98, 10.2, 38.22], [3.56, 4.29, 38.06], [-3.04, 5.66, 37.95], [2.09, 6.43, 37.57], [-0.48, 5.64, 37.51], [-1.91, 7.7, 36.97], [-3.37, 9.74, 36.43], [2.83, 8.96, 36.35], [-0.8, 9.72, 35.97], [1.41, 4.73, 35.89], [3.97, 5.17, 35.75], [-2.28, 5.62, 35.55], [-0.06, 6.96, 35.42], [-3.68, 7.72, 35.07], [2.48, 6.93, 35.04], [1.09, 9.0, 34.38], [-0.38, 4.7, 34.07], [-2.96, 10.24, 33.96], [2.2, 4.76, 33.44], [-4.46, 6.1, 33.32], [-1.84, 6.35, 33.11], [0.7, 6.83, 33.05], [2.9, 8.19, 32.91], [-0.83, 8.85, 32.74], [-3.32, 8.22, 32.62]], "largest_force_eV_per_A": 0.014}, "notes_on_the_results": {"warnings": ["The Fermi level has reached r²SCAN's own conduction band, whose carriers hold it back, so the barriers are less sure. The edges are read just behind the relaxed atoms.", "The joined cell has rearranged, moving an atom of Ag in AgInS₂ by 1.6 Å, and another search could end elsewhere."]}, "run_times": ["structure search with the learned potential PET-MAD and D3 (220 atoms): 977 s on 16 vCPUs (AMD EPYC).", "r²SCAN+rVV10 potentials and edges of a bulk crystal in our DFT code (8 atoms): 7 s on 16 vCPUs (AMD EPYC).", "HSE06 band edges of a bulk crystal in our DFT code (8 atoms): 20 s on 16 vCPUs (AMD EPYC).", "r²SCAN+rVV10 relaxation of a slab in our DFT code, 7 runs (100 to 220 atoms): 82 to 856 s each on 16 vCPUs (AMD EPYC, Intel Xeon).", "r²SCAN+rVV10 single point of a slab in our DFT code, 3 runs (220 atoms): 450 to 917 s each on 60 vCPUs (AMD EPYC, Intel Xeon).", "r²SCAN+rVV10 single point of a slab in our DFT code, 4 runs (100 to 120 atoms): 175 to 479 s each on 16 vCPUs (AMD EPYC, Intel Xeon)."]}